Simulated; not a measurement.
{"formula": "SrDyAl3O7", "space_group": "Cmm2", "property": "band gap", "method": {"name": "HSE06, without phonons or spin–orbit coupling", "program": "our DFT code", "known_error": "In our tests on crystals other than halides to which it gave 4 to 6 eV, HSE06 missed 14 measured band gaps by 0.4 eV on average, nearly always too narrow, and 28 edges of absorption by as much, either way."}, "notes": ["HSE06's band edges were sought on its k-mesh, at points where the ground state's bands lie at or near their edges, and where its own levels pointed to a narrower gap. So a place that symmetry doesn't fix is usually taken from those bands, and is only rough.", "Real 4f levels can lie within the gap, and absorb light below it.", "Coordinates of k are in the reciprocal axes of the conventional cell.", "The remaining notes are on the crystal's structure and ground state.", "Dy is calculated as trivalent, with its 4f electrons held in the core, so their moment and levels are left out. Its PAW file is pslibrary's, regenerated with an added f projector that was set by agreement with VASP."], "structure": {"cell": {"a": 10.895, "b": 11.104, "c": 5.114}, "sites": [["Sr", "4e", 0, 0.161, 0], ["Dy", "4d", 0.3408, 0, 0.0276], ["Al", "4c", 0.25, 0.25, 0.5], ["Al", "4d", 0.15, 0, 0.47], ["Al", "4e", 0, 0.3602, 0.55], ["O", "2a", 0, 0, 0.3582], ["O", "2b", 0, 0.5, 0.7135], ["O", "4d", 0.1629, 0, 0.8055], ["O", "4e", 0, 0.3747, 0.2107], ["O", "8f", 0.1257, 0.2898, 0.6958], ["O", "8f", 0.2208, 0.1219, 0.3031]], "relaxed_in": "r²SCAN", "starting_structure": "a guess, made by putting other elements into another crystal's structure, and relaxing or resizing it with learned potentials"}, "values": {"band_gap_eV": 5.91, "gap_type": "indirect", "valence_top_at": "near k = (0.43, 0, 0.5)", "conduction_bottom_at": "Γ", "least_direct_gap_eV": 6.13, "least_direct_gap_at": "Γ"}, "ground_state": {"method": "r²SCAN", "program": "our DFT code", "energy_above_hull_meV_per_atom": 23, "band_gap_eV": 4.91, "magnetic_order_without_4f_moments": "none"}, "run_times": {"this_property": ["Our DFT code, HSE06 single point with band energies (24 atoms, 16 k-points, bands at 1 k-point): 43 s on 16 vCPUs (AMD EPYC)."]}}